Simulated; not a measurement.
{"formula": "GaCrTi3Se8", "space_group": "R3m", "property": "altermagnetism and spin splitting", "method": {"name": "r²SCAN", "program": "dft", "known_error": "Its classing of a given order agreed with a second analysis for all 137 antiferromagnets in our tests, so it is as sure as the calculated order and structure."}, "notes": ["In the calculated order, spins are parallel out to 3.22 Å, and opposed in all of the Cr–Ti pairs at 3.38 Å and in 1/3 at 4.04 Å. The real crystal's pattern can be another.", "The remaining notes are on the crystal's structure and ground state.", "r²SCAN can choose the wrong magnetic order, or give one to a crystal that really has none."], "caution": "The crystal's structure or ground state is in some doubt; see the notes after the results.", "structure": {"cell": {"a": 7.391, "c": 18.19}, "sites": [["Ga", "3a", 0, 0, 0], ["Cr", "3a", 0, 0, 0.3777], ["Ti", "9b", 0.1879, 0.8121, 0.1995], ["Se", "3a", 0, 0, 0.1321], ["Se", "3a", 0, 0, 0.6242], ["Se", "9b", 0.1671, 0.8329, 0.453], ["Se", "9b", 0.1787, 0.8213, 0.9528]], "relaxed_in": "r²SCAN", "starting_structure": "a guess, made by putting other elements into another crystal's structure, and relaxing or resizing it with learned potentials"}, "values": {"is_altermagnet": false, "largest_spin_moment_within_a_sphere_μB": 2.84}, "ground_state": {"method": "r²SCAN", "program": "dft", "energy_above_hull_meV_per_atom": 1, "magnetic_order": "antiferromagnetic"}, "notes_on_the_results": {"notes": ["It isn't an altermagnet, since a translation takes one spin's atoms to the other's, which makes the two spins' bands the same at every k-point. None of the orders that were searched is one.", "The remaining notes are on the crystal's structure and ground state.", "In its magnetic order, a distortion shifts atoms by up to 0.06 Å, which is averaged out in the structure that is given.", "Calculated moments can open a gap as narrow as this crystal's in one that is really a metal, as r²SCAN's do in TaSe₂, though a real gap may also be wider."]}}